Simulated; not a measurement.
{"reaction": "SiF4 + SiH3N(CH3)2 → SiF3N(CH3)2 + SiH3F", "what": "Exchange of ligands in the gas: F on Si changes places with N(CH3)2 on the Si of SiH3N(CH3)2.", "about": "One reaction of two uncharged molecules in the gas. The first is a precursor for atomic layer or chemical vapour deposition, a fragment of one or the product of its earlier exchanges, and the other a co-reactant, etchant, by-product or radical that it may meet. Such reactions run where doses overlap, and are only analogues of those on a surface. The reaction was listed by rule, so the same pair may react faster in another way, and its molecules may never have been made. Each is taken as a monomer, though some, such as BH3 and many of Al's, dimerise. Formulas show which atoms are joined, and no multiple bonds.", "method": {"program": "PySCF 2.15.1, in Gaussian basis sets with density fitting. Elements beyond Kr have scalar-relativistic core potentials, and lighter ones no relativity.", "search": "The learned potential OrbMol-v2 searched each molecule's shapes, conformers and spins. It sought the path from random guesses with the bonds half made, and by drawing the free molecules together, and followed each saddle down on both sides. Isomers of one complex are taken to interconvert freely.", "structures": "The lowest few forms of each molecule and the lowest path's saddles were relaxed in ωB97X-D3(BJ), in def2-TZVP with def2-SVP on C and H. So were that path's intermediates, and the reactants' complex and the deepest one where the potential binds them by over 34 kJ/mol, in one whole spin. That functional also gave the harmonic vibrations (by finite differences), the dipoles, the Mayer bond orders and the Hirshfeld charges, whose free atoms are spherical, spin-restricted Hartree–Fock ones.", "energies": "Single points on those structures in def2-TZVPD, with no counterpoise correction. ωB97M-V is the main method, and each molecule has the spin that is lowest in it. Open shells are unrestricted, and so is a singlet saddle, pair's complex or molecule with a partly filled d shell, where ωB97X-D3(BJ) finds that lower. Those states were tested for stability only in that functional, from which the others start. The d⁰ molecules of Cr, Ru and Os were tested too, unless a doubt says otherwise, but are taken as open shells only where all four functionals prefer that by 8 kJ/mol or more, since exact exchange favours it. Other singlet molecules are restricted and untested. r²SCAN has no exact exchange, and usually puts barriers too low. Spin–orbit coupling is left out, but for the levels of free O, OH and halogen atoms, which are from separate first-order PBE0 runs in our DFT code.", "CCSD(T)": "On restricted Hartree–Fock orbitals with a frozen core, in def2-TZVPP, plus MP2's change on going to def2-QZVPP. It isn't extrapolated to a complete basis. Transition metals' outer s and p shells, and the d shells of Ga to Br and In to I, are correlated in these valence bases with no counterpoise correction, which overbinds their saddles and complexes (by up to 26 kJ/mol, or 39%, in a few tests in MP2).", "thermal_terms": "Ideal gases at 1 bar, of rigid rotors with unscaled harmonic vibrations, each in one conformer. The entropy of modes under about 100 cm⁻¹ is damped by Grimme's formula. All the methods share these terms.", "rates": "Transition-state theory from the free reactants over each saddle, with Eckart's tunnelling. That is in series with their meeting, as hard spheres 5 Å across, and with the products' parting, by detailed balance with such a meeting (or for a single product, with its falling apart at kT/h). They're forward rates, in the limit of high pressure, with any complex in a steady state. An error of 10 kJ/mol changes one eightfold at 300 °C. The shared entropies' error can be tenfold too, and isn't in the spread."}, "known_errors": ["Against measurements on small molecules, ωB97M-V missed three of our five marks. Its reaction enthalpies are off by 7 kJ/mol on average (8%) in 27 cases with no transition metal, which passed, and by 20 (24%) in 14 with one, which missed. Its 16 rates of abstraction are off threefold on average, which passed. Its 12 other rates are off twentyfold, and their changes between like cases by 106%, which missed. The worst are its only two of transition metals: Ti(NMe2)4 with NH3 is ten million times too slow, for no known reason, and Fe(CO)4 with H2, which changes spin, 20,000 times too fast. Its 20 activation energies are off by 7 kJ/mol (42%), which missed. In that order CCSD(T), which lacks that Ti case, is off by 6%, 16%, elevenfold, eightfold and 21%. Four more cases have no calculated rate. Nearly all the rates are of silanes and germanes, and none is of Mo, W, Ru, Rh or Ir, nor of an exchange between centres, a silylation, an addition to an oxo or a transfer of O.", "In 47 random cases with a rate, most of them small, a separate search from other random starts gave one over ten times higher in 1 (2%), by 300,000 times, and over ten times lower in 2.", "DFT refines only the potential's lowest saddle for a stage, unless that fails. "], "molecules": {"SiF4": {"spin": "singlet", "reacting_bonds": ["Si–F 1.57 Å, order 1.20"], "charges_e": ["Si +0.69"], "dipole_D": 0.0, "symmetry_number": 12}, "SiH3N(CH3)2": {"spin": "singlet", "reacting_bonds": ["Si–N 1.72 Å, order 1.11"], "charges_e": ["Si +0.34"], "dipole_D": 1.06, "symmetry_number": 1}, "SiF3N(CH3)2": {"spin": "singlet", "reacting_bonds": ["Si–N 1.67 Å, order 1.26"], "charges_e": ["Si +0.60"], "dipole_D": 2.97, "symmetry_number": 2}, "SiH3F": {"spin": "singlet", "reacting_bonds": ["Si–F 1.61 Å, order 1.06"], "charges_e": ["Si +0.43"], "dipole_D": 1.32, "symmetry_number": 3}}, "reaction_enthalpy_at_298_K_kJ_mol": {"ωB97M-V": -15.3, "PW6B95-D3(BJ)": -15.3, "PBE0-D3(BJ)": -12.9, "r²SCAN-D4": -12.1, "CCSD(T)": -10.8, "range": "4.5 kJ/mol, 34% of their mean size", "signs": "agree"}, "of_which_zero_point_kJ_mol": 0.2, "reaction_entropy_at_298_K_J_mol_K": 2.9, "ωB97M-V_reaction_free_energy_at_1_bar_kJ_mol": {"100 °C": -16.0, "200 °C": -15.8, "300 °C": -15.5, "400 °C": -15.1}, "paths": [{"whole_spin": "singlet", "tries": 128, "path": "The lowest found. A lower one may exist.", "stages": [{"saddle_between": "the reactants' complex and the products' complex, by descents on the potential, whose saddle is like this one", "imaginary_mode_cm-1": "221i", "enthalpy_over_the_free_reactants_at_298_K_kJ_mol": {"ωB97M-V": 30.8, "PW6B95-D3(BJ)": 33.4, "PBE0-D3(BJ)": 36.8, "r²SCAN-D4": 32.5, "CCSD(T)": 45.1, "range": "14.3 kJ/mol, 40% of their mean size", "signs": "agree"}, "of_which_zero_point_kJ_mol": 9.4, "entropy_at_298_K_J_mol_K": -185.4, "parting": ["Si–F 1.98 Å, order 0.46", "Si–N 2.01 Å, order 0.60"], "forming": ["Si–N 1.79 Å, order 0.88", "Si–F 1.79 Å, order 0.66"], "charge_on_the_first_reactants_atoms_e": -0.18, "structure_Å": "F 0.00 0.00 0.00; Si -0.02 1.61 0.07; F -0.40 1.80 1.60; F 0.18 3.58 0.05; F -1.12 1.88 -1.03; C 2.66 1.02 0.37; H 3.67 1.43 0.24; H 2.61 0.00 -0.04; H 2.42 0.98 1.44; N 1.70 1.90 -0.33; C 1.90 1.82 -1.80; H 2.94 2.10 -2.03; H 1.22 2.51 -2.31; H 1.71 0.79 -2.15; Si 1.94 3.80 0.27; H 2.14 3.50 1.70; H 3.27 3.73 -0.43; H 1.68 5.26 0.10"}]}], "rates": {"°C": [100, 200, 300, 400], "log10_rate_constant_cm3_per_molecule_and_s": {"ωB97M-V": [-20.4, -19.3, -18.6, -18.0], "PW6B95-D3(BJ)": [-20.8, -19.6, -18.8, -18.2], "PBE0-D3(BJ)": [-21.2, -20.0, -19.1, -18.5], "r²SCAN-D4": [-20.6, -19.5, -18.7, -18.2], "CCSD(T)": [-22.4, -20.9, -19.9, -19.1], "range": [2.0, 1.6, 1.3, 1.1]}, "ωB97M-V_log10_chance_per_collision": [-10.9, -9.9, -9.2, -8.7], "ωB97M-V_limited_at_300_°C_by": "a saddle", "ωB97M-V_tunnelling_factor_at_the_highest_saddle": [1.0, 1.0, 1.0, 1.0]}, "run_times": ["search over shapes, conformers and spins, with the learned potential OrbMol-v2, 4 runs (5 to 13 atoms): 13 to 26 s each on 4 vCPUs (AMD EPYC, Intel Xeon).", "ωB97X-D3(BJ) relaxations and vibrations, and single points in four functionals, in PySCF, 2 runs (5 to 13 atoms): 58 to 467 s each on 8 vCPUs (AMD EPYC, Intel Xeon).", "ωB97X-D3(BJ) relaxations and vibrations, and single points in four functionals, in PySCF, 2 runs (5 to 13 atoms): 30 to 245 s each on 4 vCPUs (AMD EPYC).", "search for a reaction's path, with the learned potential OrbMol-v2, 2 runs (18 atoms): 390 to 409 s each on 16 vCPUs (AMD EPYC).", "ωB97X-D3(BJ) saddle search and vibrations, and single points in four functionals, in PySCF (18 atoms): 881 s on 16 vCPUs (AMD EPYC).", "CCSD(T) in a triple-zeta basis, and MP2 in that and a quadruple-zeta one, in PySCF (18 atoms): 3,410 s on 32 vCPUs (AMD EPYC).", "CCSD(T) in a triple-zeta basis, and MP2 in that and a quadruple-zeta one, in PySCF, 2 runs (5 to 13 atoms): 86 to 349 s each on 8 vCPUs (AMD EPYC).", "CCSD(T) in a triple-zeta basis, and MP2 in that and a quadruple-zeta one, in PySCF (13 atoms): 1,583 s on 16 vCPUs (Intel Xeon).", "CCSD(T) in a triple-zeta basis, and MP2 in that and a quadruple-zeta one, in PySCF (5 atoms): 18 s on 4 vCPUs (AMD EPYC)."]}